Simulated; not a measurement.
{"formula": "Na3H2At", "space_group": "I4/mmm", "property": "orbital make-up of the electronic states", "method": {"name": "r²SCAN, with Löwdin's projections of the states", "program": "our DFT code", "known_error": "In our tests on 61 crystals, our DFT code and VASP agreed within 0.05 eV on a centre and 1 point on a share nine times in ten, but another choice of orbitals often changes a share by 10 to 60% of itself, and typically moves a centre by 0.1 eV, or by 0.3 for an early metal's d and 0.7 for a metal's p."}, "notes": ["Our DFT code projects the states on free atoms' orbitals, made orthogonal by Löwdin's method, and our own script averages over energy, so counts and shares are approximate.", "A shell's centre is the mean energy of the middle 80% of its filled states, over all its element's atoms, and its marks are the means around their 10% and 90% points. Its count includes its share of the bonds, so a formally empty shell has one too.", "Energies are from the valence-band top, and states are counted down to −12 eV, or −17 for At 6p. A shell may have gaps between its marks, so its centre is a mean and needn't be a level. Weight in a distant band can pull a mark far out, and the centre too.", "The shares of the highest filled and the lowest empty state are means over any states that are degenerate with them. Those within 0.3 eV can differ, since a flatter band nearby can outweigh that state.", "These states are calculated without spin–orbit coupling, which would split At 6p.", "The remaining notes are on the crystal's structure and ground state.", "Nearly all the compounds of At from which the hull is built are copies of like elements' compounds, so a missing competing phase is likelier than usual.", "Spin–orbit coupling, left out unless a result names it, is strong in At. In our r²SCAN tests it raised four astatides' formation energies by 0.2 eV per At atom, lowered KAtF₄'s by as much, and narrowed the astatides' gaps by up to 0.9 eV.", "The gap in r²SCAN is typically 20 to 30% too narrow, by our tests.", "With spin–orbit coupling a gap in r²SCAN is usually too narrow, so it needn't be nearer the real one than the gap without."], "caution": "Some of these results are doubtful; see the notes after them.", "structure": {"cell": {"a": 4.582, "c": 12.063}, "sites": [["Na", "2a", 0, 0, 0], ["Na", "4d", 0, 0.5, 0.25], ["H", "4e", 0, 0, 0.1918], ["At", "2b", 0, 0, 0.5]], "relaxed_in": "r²SCAN", "starting_structure": "a guess, made by putting other elements into another crystal's structure, with its cell estimated from like compounds, by learned potentials and a fit to DFT's volumes"}, "values": {"filled_shells": {"H 1s": {"electrons_per_atom": 1.6, "centre_eV": -0.87, "lower_mark_eV": -2.4, "upper_mark_eV": -0.3}, "At 6p": {"electrons_per_atom": 5.7, "centre_eV": -1.52, "lower_mark_eV": -2.6, "upper_mark_eV": -0.5}}, "shares_within_0.3_eV_of_the_valence_band_top_percent": {"H 1s": 58, "At 6p": 37, "the rest": 4}, "shares_within_0.3_eV_of_the_conduction_band_bottom_percent": {"H 1s": 1, "At 6p": 1, "the rest": 98}, "shares_of_the_highest_filled_state_percent": {"At 6p": 62, "H 1s": 34, "the rest": 4}, "shares_of_the_lowest_empty_state_percent": {"the rest": 100}}, "ground_state": {"method": "r²SCAN", "program": "our DFT code", "energy_above_hull_meV_per_atom": 27, "magnetic_order": "none"}, "notes_on_the_results": {"notes": ["The rest of the states lies in shells that aren't named, such as most elements' outer s, or in no orbital, as between the atoms. At the conduction-band bottom it is so large that the named shells are a poor description. Most metals' empty p shells aren't projected on, so their neighbours' counts and shares take in part of that weight.", "The remaining notes are on the crystal's structure and ground state.", "The crystal's relaxation began in space group Immm with 6 atoms in the primitive cell, and ended within 0.03 Å of the higher symmetry of space group I4/mmm."]}, "run_times": {"this_property": ["Our DFT code, r²SCAN single point with density of states (6 atoms, 6×6×6 k-mesh, 13×13×13 k-mesh for the density of states): 7 s on 16 vCPUs (AMD EPYC)."]}}